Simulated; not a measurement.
{"series": "Pairs of Sc on a site of Hf with a defect on a site of O in monoclinic HfO2, at the charge +3", "what_changes": "the partner", "about": "These values are gathered from the members' own records, and the series may have further members that aren't given here. A pair of members is compared in the methods that have both. The methods disagree on it if two put it in opposite orders, each by more than any stated margin, and it's otherwise too close to tell if one is within that margin. Signs are counted likewise. A percentage is null where the mean size is within the margin. Agreement between methods doesn't show that they're right.", "quantities": [{"quantity": "the relaxation volume with the Fermi level tied to the conduction band's edge, in Å³", "methods_and_checks": ["Plane-wave PAW DFT, from supercells' stresses, with each method on its own lattice. Against measurements, and as a share of their mean size, HSE06 missed the volumes of 12 dopants in Si, Ge, GaAs and diamond by 20% on average, the pressure shifts of 16 levels in Si, Ge, GaAs and InP by 19%, and the traceless dipoles of 6 defects in Si and diamond by 26%, with every clear sign right. Most of those levels' shifts are largely the band's own. No other host was checked, and so no oxide or nitride."], "members": [{"member": "C on a site of O", "HSE06": 4.8, "DD-r²SCAN": 6.4, "r²SCAN": 5.9}, {"member": "S on a site of O", "HSE06": 6.6, "DD-r²SCAN": 7.3, "r²SCAN": 7.2}], "agreement": {"margin": 0.7, "all methods": {"on_each_member's_sign": {"agree": 2, "disagree": 0}, "on_each_pair's_order": {"agree": 1, "disagree": 0}}, "DD-r²SCAN against HSE06": {"on_each_member's_sign": {"agree": 2, "disagree": 0}, "on_each_pair's_order": {"agree": 1, "disagree": 0}, "mean_difference": 1.15, "mean_absolute_difference_as_percent_of_the_mean_size": 20.2, "mean_absolute_difference_in_changes_between_members_as_percent_of_their_mean_size": 50.0}, "r²SCAN against HSE06": {"on_each_member's_sign": {"agree": 2, "disagree": 0}, "on_each_pair's_order": {"agree": 1, "disagree": 0}, "mean_difference": 0.85, "mean_absolute_difference_as_percent_of_the_mean_size": 14.9, "mean_absolute_difference_in_changes_between_members_as_percent_of_their_mean_size": 27.8}}}]}